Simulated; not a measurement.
{"formula": "Ti3WIr2", "space_group": "Cmmm", "property": "plasma frequency and Fermi velocity", "method": {"name": "r²SCAN", "program": "The DFT code and BoltzTraP2 26.3.1", "known_error": "In our tests on 28 metals, its plasma frequencies missed the measured ones by 13% in the median and were mostly too high, most of all in the magnets Fe and FeSn, at 1.7 and 2.6 times the measured."}, "notes": ["BoltzTraP2 interpolated the bands from 6741 irreducible k-points. The sums over the Fermi surface are at 300 K, without spin–orbit coupling. The plasma frequency is Drude's, unscreened. All electrons are taken to have one mean free path λ, which isn't calculated. Correlations that make electrons heavier are left out."], "values": {"plasma_frequency_eV": 3.12, "rms_fermi_velocity_1e5_m_per_s": 3.86, "resistivity_times_mean_free_path_1e-16_ohm_m2": 22.0, "lowest_plasma_frequency_eV": 2.88, "highest_plasma_frequency_eV": 3.51, "resistivity_times_mean_free_path_along_best_axis_1e-16_ohm_m2": 15.4, "resistivity_times_mean_free_path_along_worst_axis_1e-16_ohm_m2": 30.3}, "structure": {"cell": {"a": 4.403, "b": 13.183, "c": 3.109}, "sites": [["Ti", "2a", 0, 0, 0], ["Ti", "4i", 0, 0.3357, 0], ["W", "2c", 0.5, 0, 0.5], ["Ir", "4j", 0, 0.1683, 0.5]], "relaxed_in": "r²SCAN", "starting_structure": "a guess, made by putting other elements into another crystal's structure, and relaxing or resizing it with learned potentials"}, "ground_state": {"method": "r²SCAN", "program": "dft", "energy_above_hull_meV_per_atom": 0, "magnetic_order": "none"}, "notes_on_the_results": {"notes": ["The plasma frequency is 3.51 eV along c, 2.92 along b and 2.88 along a, with a root mean square of 3.12. On their own k-mesh, these sums have 0.38 states per eV and atom at the Fermi level.", "The resistivity times λ is 15.4 × 10⁻¹⁶ Ω m² along c, 26.1 along a and 30.3 along b, with a harmonic mean of 22.0."]}, "run_times": {"this_property": ["r²SCAN single point with band energies, 5 runs (6 atoms, 486 k-points): from 16 s (bands at 152 k-points) to 28 s (bands at 320 k-points) on 4 vCPUs (AMD EPYC), summing to 2.0 min.", "r²SCAN single point with band energies, 8 runs (6 atoms, 486 k-points): from 8 s (bands at 375 k-points) to 22 s (bands at 1,686 k-points) on 16 vCPUs (AMD EPYC), summing to 1.9 min.", "BoltzTraP2, band interpolation and Boltzmann transport, 4 runs (6 atoms): from 7 s (6 bands, 152 irreducible k-points) to 44 s (7 bands, 2,430 irreducible k-points) on 4 vCPUs (AMD EPYC), summing to 75 s.", "BoltzTraP2, band interpolation and Boltzmann transport (6 atoms, 7 bands, 6,741 irreducible k-points): 3.5 min on 32 vCPUs (AMD EPYC).", "Together these used 2.6 vCPU-hours."]}}